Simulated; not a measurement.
{"series": "Ordered monolayers: R = biphenyl-4-yl; bare rutile TiO₂(110); 2.61 molecules per nm²", "what_changes": "the head", "about": "These values are gathered from the members' own records, and the series may have further members that aren't given here. A pair of members is compared in the methods that have both. The methods disagree on it if two put it in opposite orders, each by more than any stated margin, and it's otherwise too close to tell if one is within that margin. Signs are counted likewise. A percentage is null where the mean size is within the margin. Agreement between methods doesn't show that they're right.", "quantities": [{"quantity": "the energy of the equation, per molecule, in eV", "methods_and_checks": ["Plane-wave PAW DFT in VASP 6.6.1, at 0 K with no vibrations. rev-vdW-DF2 relaxed the structures, and r²SCAN+rVV10, optB88-vdW and BEEF-vdW are single points on those. These calculations missed our marks against measured monolayers, as their changes of work function are off by 69 to 87%, mostly too negative, and their energies are unchecked. A second, harder search of 55 random layers found a packing over 0.1 eV lower for 3 of them, by up to 0.3 eV (16%). It moved their changes of work function, which depend strongly on the packing, by about 0.14 eV (12%) on average, and by up to 1.6 eV."], "members": [{"member": "R–COOH → RCOO* + H*", "rev-vdW-DF2": -2.18, "r²SCAN+rVV10": -2.47, "optB88-vdW": -2.56, "BEEF-vdW": -1.62}, {"member": "R–PO(OH)₂ → RPO₃H* + H*", "rev-vdW-DF2": -3.12, "r²SCAN+rVV10": -3.48, "optB88-vdW": -3.54, "BEEF-vdW": -2.4}, {"member": "R–SH → RS* + H*", "rev-vdW-DF2": -1.44, "r²SCAN+rVV10": -1.62, "optB88-vdW": -1.76}]}, {"quantity": "the change of work function, in eV", "methods_and_checks": ["Plane-wave PAW DFT in VASP 6.6.1, at 0 K with no vibrations. rev-vdW-DF2 relaxed the structures, and r²SCAN+rVV10, optB88-vdW and BEEF-vdW are single points on those. These calculations missed our marks against measured monolayers, as their changes of work function are off by 69 to 87%, mostly too negative, and their energies are unchecked. A second, harder search of 55 random layers found a packing over 0.1 eV lower for 3 of them, by up to 0.3 eV (16%). It moved their changes of work function, which depend strongly on the packing, by about 0.14 eV (12%) on average, and by up to 1.6 eV."], "members": [{"member": "R–COOH → RCOO* + H*", "rev-vdW-DF2": -1.46, "r²SCAN+rVV10": -1.47, "optB88-vdW": -1.46, "BEEF-vdW": -1.38}, {"member": "R–PO(OH)₂ → RPO₃H* + H*", "rev-vdW-DF2": -1.22, "r²SCAN+rVV10": -1.23, "optB88-vdW": -1.22, "BEEF-vdW": -1.16}, {"member": "R–SH → RS* + H*", "rev-vdW-DF2": -0.57, "r²SCAN+rVV10": -0.51, "optB88-vdW": -0.58, "BEEF-vdW": -0.5}], "agreement": {"margin": 0.3, "all methods": {"on_each_member's_sign": {"agree": 3, "disagree": 0}, "on_each_pair's_order": {"agree": 2, "disagree": 0, "too_close_to_tell": 1}}, "r²SCAN+rVV10 against rev-vdW-DF2": {"on_each_member's_sign": {"agree": 3, "disagree": 0}, "on_each_pair's_order": {"agree": 2, "disagree": 0, "too_close_to_tell": 1}, "mean_difference": 0.0133, "mean_absolute_difference_as_percent_of_the_mean_size": 2.5, "mean_absolute_difference_in_changes_between_members_as_percent_of_their_mean_size": 7.9}, "optB88-vdW against rev-vdW-DF2": {"on_each_member's_sign": {"agree": 3, "disagree": 0}, "on_each_pair's_order": {"agree": 2, "disagree": 0, "too_close_to_tell": 1}, "mean_difference": -0.00333, "mean_absolute_difference_as_percent_of_the_mean_size": 0.3, "mean_absolute_difference_in_changes_between_members_as_percent_of_their_mean_size": 1.1}, "BEEF-vdW against rev-vdW-DF2": {"on_each_member's_sign": {"agree": 3, "disagree": 0}, "on_each_pair's_order": {"agree": 2, "disagree": 0, "too_close_to_tell": 1}, "mean_difference": 0.07, "mean_absolute_difference_as_percent_of_the_mean_size": 6.5, "mean_absolute_difference_in_changes_between_members_as_percent_of_their_mean_size": 2.2}}}]}